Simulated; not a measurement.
{"material": "amorphous Si₆₇La₃₃ oxide", "family": "silicate, aluminate and oxynitride glasses", "design": {"Al": 0, "Mg": 0, "Sr": 0, "La": 33, "Y": 0, "Sc": 0, "Ta": 0, "Ti": 0, "nitrogen": 0}, "nominal_atomic_percent": {"Si": 23.63, "La": 11.64, "O": 64.73}, "method": "One small cell of this glass, which a learned potential quenched from the melt. r²SCAN in the DFT code relaxed the atoms without spin, in a cell whose volume the potential had set, and HSE06 was run on the result. A gap lies between a cell's highest filled and lowest empty levels at Γ, so tail and defect states count. The formation energy is from the elements' crystals and O₂ and N₂ molecules, with no correction. The quench is many orders of magnitude faster than any real melt's, and the glass has no hydrogen or pores, so a deposited film may be denser or lighter. This composition may crystallise or unmix when it is really melted.", "check_against_measurements": "None of these values has been checked against measurements.", "atoms_in_the_cell": {"La": 8, "O": 50, "Si": 19}, "shows_crystalline_order": false, "formation_energy_ev_per_atom": -3.144, "r2scan_gap_ev": 4.582, "hse06_gap_ev": 5.775, "relaxation": {"converged": true, "steps": 7, "energy_change_ev": -0.126, "largest_force_left_ev_per_angstrom": 0.046}, "structure_from_the_learned_potential": {"cubic_cell_side_angstrom": 10.434, "positions_angstrom": {"La": [[8.804, 1.686, 3.898], [8.021, 5.161, 7.049], [10.13, 10.137, 0.689], [5.525, 5.295, 9.837], [1.765, 8.972, 4.082], [0.695, 9.886, 7.649], [6.44, 9.385, 9.217], [8.912, 3.567, 0.458]], "O": [[8.878, 1.284, 6.398], [9.149, 3.943, 3.095], [7.653, 8.477, 4.493], [1.91, 8.183, 6.568], [4.341, 4.19, 1.487], [0.938, 7.96, 2.127], [0.55, 1.099, 3.907], [7.79, 5.702, 10.358], [3.398, 7.016, 4.822], [3.057, 0.987, 3.681], [2.078, 3.048, 5.097], [5.156, 2.435, 5.834], [8.608, 3.089, 8.452], [8.713, 8.294, 10.266], [2.683, 3.607, 9.929], [10.21, 8.634, 4.978], [7.281, 3.85, 5.274], [8.052, 7.318, 2.149], [6.564, 3.23, 0.681], [8.886, 6.198, 4.698], [4.31, 9.875, 9.95], [1.933, 0.425, 5.957], [5.843, 3.989, 7.904], [1.688, 9.017, 9.863], [2.086, 5.499, 1.275], [8.737, 0.378, 8.909], [5.876, 6.755, 5.562], [1.495, 3.413, 7.625], [6.544, 1.432, 7.921], [6.101, 9.095, 2.375], [1.899, 5.507, 6.267], [9.466, 1.709, 1.393], [1.52, 1.235, 9.018], [6.433, 6.67, 8.152], [8.712, 7.479, 6.87], [3.9, 2.184, 8.123], [4.499, 1.609, 1.535], [10.244, 4.217, 5.543], [2.181, 2.827, 1.972], [10.012, 6.057, 0.934], [0.677, 5.679, 3.415], [6.006, 2.79, 3.269], [5.096, 6.78, 2.896], [2.262, 0.226, 1.283], [8.583, 9.971, 2.565], [5.531, 8.923, 7.228], [3.987, 6.682, 7.388], [3.538, 8.53, 1.605], [5.591, 7.454, 0.341], [4.772, 4.703, 4.492]], "Si": [[2.998, 1.407, 2.111], [8.595, 6.915, 0.65], [5.425, 2.93, 1.752], [5.072, 7.97, 1.77], [8.263, 1.58, 7.872], [0.849, 6.375, 1.932], [2.392, 2.523, 8.681], [9.8, 4.99, 4.108], [1.34, 4.02, 6.155], [2.739, 6.853, 6.36], [2.746, 4.048, 1.059], [4.827, 6.302, 4.395], [8.898, 7.763, 5.308], [5.816, 3.474, 4.764], [2.981, 9.46, 0.289], [1.87, 1.477, 4.756], [5.356, 2.507, 7.464], [5.481, 7.349, 7.052], [7.628, 8.729, 2.89]]}}, "structure_relaxed_by_dft": {"cubic_cell_side_angstrom": 10.434, "positions_angstrom": {"La": [[8.819, 1.635, 3.954], [8.016, 5.143, 7.05], [10.065, 10.143, 0.7], [5.519, 5.295, 9.817], [1.734, 8.944, 4.102], [0.762, 9.942, 7.693], [6.45, 9.377, 9.193], [8.926, 3.56, 0.492]], "O": [[8.951, 1.296, 6.44], [9.147, 3.91, 3.112], [7.635, 8.447, 4.499], [1.884, 8.167, 6.539], [4.313, 4.216, 1.483], [0.915, 7.954, 2.128], [0.577, 1.076, 3.926], [7.76, 5.693, 10.353], [3.392, 6.995, 4.836], [3.085, 1.041, 3.663], [2.112, 3.058, 5.079], [5.175, 2.418, 5.826], [8.646, 3.116, 8.476], [8.651, 8.302, 10.28], [2.708, 3.67, 9.889], [10.18, 8.633, 4.954], [7.29, 3.817, 5.267], [8.024, 7.296, 2.152], [6.528, 3.248, 0.666], [8.886, 6.172, 4.713], [4.322, 9.892, 9.966], [1.987, 0.456, 5.973], [5.888, 4.005, 7.863], [1.704, 9.016, 9.849], [2.037, 5.496, 1.248], [8.802, 0.416, 8.949], [5.866, 6.735, 5.571], [1.496, 3.355, 7.6], [6.601, 1.448, 7.914], [6.086, 9.074, 2.379], [1.911, 5.496, 6.312], [9.423, 1.705, 1.443], [1.582, 1.267, 9.073], [6.44, 6.698, 8.161], [8.702, 7.471, 6.868], [3.951, 2.22, 8.129], [4.465, 1.646, 1.495], [10.268, 4.195, 5.537], [2.133, 2.82, 1.892], [9.977, 6.064, 0.918], [0.643, 5.679, 3.392], [5.984, 2.79, 3.255], [5.069, 6.763, 2.893], [2.253, 0.218, 1.289], [8.565, 9.942, 2.57], [5.529, 8.931, 7.194], [3.988, 6.705, 7.403], [3.532, 8.523, 1.607], [5.569, 7.444, 0.34], [4.772, 4.687, 4.497]], "Si": [[2.974, 1.42, 2.085], [8.543, 6.914, 0.645], [5.4, 2.952, 1.742], [5.056, 7.962, 1.765], [8.324, 1.605, 7.9], [0.807, 6.378, 1.918], [2.441, 2.54, 8.671], [9.793, 4.971, 4.11], [1.356, 4.009, 6.146], [2.742, 6.856, 6.38], [2.73, 4.06, 1.035], [4.821, 6.292, 4.401], [8.884, 7.748, 5.312], [5.823, 3.461, 4.757], [2.987, 9.468, 0.288], [1.905, 1.484, 4.751], [5.41, 2.512, 7.453], [5.482, 7.36, 7.048], [7.606, 8.701, 2.9]]}}, "run_times": ["a learned potential's quench at 7 K/ps in LAMMPS, 4 melts to a run, 4 runs (397 atoms): 2,591 to 4,002 s each on 4 vCPUs (AMD EPYC, Intel Xeon).", "a learned potential's quench of 6 small cells in LAMMPS (82 atoms): 141 s on 4 vCPUs (AMD EPYC).", "r²SCAN relaxation, 6 runs (77 to 82 atoms): 22 to 54 s each on 16 vCPUs (AMD EPYC, Intel Xeon).", "r²SCAN single point, 6 runs (77 to 82 atoms): 5 to 11 s each on 16 vCPUs (AMD EPYC, Intel Xeon).", "HSE06 single point, 6 runs (77 to 82 atoms): 12 to 20 s each on 16 vCPUs (AMD EPYC)."]}